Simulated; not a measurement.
{"material": "Fm-3m NiSi₂(111) on C2/m MgV₂O₆(001)", "family": "metals on semiconductors and insulators", "design": {"substrate": "MgV2O6", "film": "NiSi2", "fit": 1}, "method": "One abrupt interface between two stoichiometric slabs in vacuum, at 0 K, with the film strained to the substrate. Indices are on the axes of each space group's standard setting. Each crystal was relaxed beforehand in r²SCAN+rVV10 in VASP. The learned potential PET-MAD ranked its faces and endings, and with D3 chose the arrangement, and but for magnetic metals and some other magnets set the film's thinning and inner displacements and each slab's far face, which DFT holds as they are. r²SCAN+rVV10 in our DFT code (PAW, 480 eV, dipole correction) relaxed up to 6 Å on each side of the interface, and the same atoms of each slab alone, for up to three pairs of endings. The values are those of the pair with the highest work of separation less the cost of its two cuts, which is the potential's less what the bare slabs gain in DFT. Band edges are those of the unstrained bulk crystals in HSE06, plus any spin–orbit shift from r²SCAN in VASP, lined up by the atoms' potentials in each slab's middle, and followed to the interface along any field there.", "check_against_measurements": {"summary": "The barriers were compared with published measurements on 249 pairs, whatever face was measured and with a pair's two barriers related by its measured gap, and were 0.45 eV off for electrons and 0.53 for holes (root mean square), with the largest misses on wide gaps. Their differences between two substrates under one metal beat predicting none, though for electrons only narrowly without the gaps of over 5 eV, but those between two metals on one substrate didn't: they were 0.44 eV off against 0.38, though 70% of those measured at 0.2 eV or more had the right sign. The works were compared with those of 62 pairs, mostly from liquid drops on ceramics or glass and then raised by 28% (the median by which the solid metals' calculated surface energies exceed their liquids' measured surface tensions), and were 0.76 J/m² too high on average, most of all on nitrides, SiC and diamond, and their differences were worse than predicting none (1.04 against 0.54 J/m²). The dipole is unchecked. Where two metals' barriers were calculated to differ by 0.65 eV or more, the measured difference was typically a third of that, so a ranking of metals is the calculation's, and may not hold in real contacts. The 25 electron barriers that were calculated at 0.6 eV or less, with 1.5 eV or more for holes, were 0.5 eV too low on average. About a fifth of the library was added after this comparison: most of its magnets, ordered alloys and semimetals, every crystal of over 24 atoms, and those with Pr, Nd or a noble gas. Eleven electron barriers with those metals, seven of them Cr's, were then 0.77 eV off, or 0.43 without Cr on BN, which was 2.2 eV too low. Three more were stopped unfinished.", "properties": {"electron barrier": {"bar": "missed, with an error in a change of substrate of 0.63 eV, against a bar of 0.40 and 1.31 for predicting no change", "least_change_taken_as_resolved": "0.65 eV"}, "hole barrier": {"bar": "missed, with an error in a change of substrate of 0.80 eV, against a bar of 0.40 and 1.71 for predicting no change", "least_change_taken_as_resolved": "0.8 eV"}}, "failed": {"a barrier's change between two metals on one substrate": "an error of 0.44 eV, against a bar of 0.40 and 0.38 for predicting no change", "work of separation": "an error in a change of 1.04 J/m², against a bar of 0.45 and 0.54 for predicting no change"}}, "known_limit": "Against measurements of liquid metals on crystals with a gap, this method's works of separation did worse than predicting no change. They are those of ideal, clean faces, and can be many times the measured ones, above all on diamond, SiC and nitrides. Our DFT code often warns that a k-mesh, which is shifted off Γ, lacks the crystal's symmetry. For 107 bulk crystals with that warning, the HSE06 gaps were within 0.1 eV of VASP's. Its effect on the slabs is untested.", "warnings": ["Nothing tests how far the two crystals would react in time, or whether this interface could be grown. Other faces, endings or oxygen contents can give very different values."], "caution": "Some of these results are doubtful; see the notes after them.", "substrate": {"formula": "MgV2O6", "space_group": "C2/m", "lattice_lengths_A": [9.242, 3.469, 6.634], "face": "(001)", "cells_in_the_ending": 1, "outer_planes_before_relaxing": "O, V at 0.5 Å, O at 0.9 Å, O at 2.0 Å", "on_the_relaxed_bare_face": "each element's outermost atom lies at a depth of 0.0 Å for O, 0.6 Å for V and 2.8 Å for Mg", "hse06_gap_eV": 3.98, "r2scan_rvv10_gap_without_spin_orbit_coupling_eV": 2.85, "spin_orbit_coupling_included": false, "bare_ionisation_energy_eV": 8.02, "bare_electron_affinity_eV": 4.04}, "film": {"formula": "NiSi2", "space_group": "Fm-3m", "lattice_lengths_A": [5.375, 5.375, 5.375], "face": "(111)", "cells_in_the_ending": 1, "outer_planes_before_relaxing": "Si, Ni at 0.8 Å, Si at 1.6 Å", "on_the_relaxed_bare_face": "each element's outermost atom lies at a depth of 0.0 Å for Si and 0.7 Å for Ni", "note": "The lattice lengths are the unstrained crystal's, and the bare levels the strained film's.", "bare_work_function_eV": 4.54}, "fit": "8 cells of NiSi₂(111) on 6 of MgV₂O₆(001), with [21-3] along [1-50], in 96.2 Å² and 258 atoms; the film is strained by −1.3% and −2.6% in the plane and +1.6% along its normal", "values": {"electron_barrier_eV": 0.51, "hole_barrier_eV": 3.47, "work_of_separation_J_per_m2": 1.0, "shortest_distance_across_A": 1.72, "interface_dipole_eV": -0.02}, "standard_errors": {"electron_barrier_eV": 0.2, "hole_barrier_eV": 0.2, "interface_dipole_eV": 0.2}, "definitions": {"electron_barrier_eV": "The substrate's conduction edge less the Fermi level.", "hole_barrier_eV": "The Fermi level less the substrate's valence edge.", "work_of_separation_J_per_m2": "The energy to part the interface into two relaxed slabs, with the film still strained.", "shortest_distance_across_A": "The shortest distance between an atom of the substrate and one of the film.", "interface_dipole_eV": "How far joining raises the film's levels against the substrate's, from where a common vacuum level puts them.", "standard_errors": "Rough allowances for tied endings, a field in a slab, charge in r²SCAN's bands or a semimetal's gap on the k-mesh. They aren't statistical, and leave out the method's own error."}, "search": ["the learned potential PET-MAD, with D3's dispersion, relaxed 32 placings, and has a work of separation of 1.15 J/m² for this one", "MgV₂O₆ ends, before relaxing and in one cell of its face, in O, V at 0.5 Å, O at 0.9 Å, O at 2.0 Å", "NiSi₂ ends, before relaxing and in one cell of its face, in Si, Ni at 0.8 Å, Si at 1.6 Å"], "other_endings": [], "bonding": "shortest distance across 1.72 Å (Si–O, the film's atom first); contacts within 1.17 times their covalent radii and 0.7 Å of both atoms' shortest: Si–O 5.2 per nm² at 1.72–1.76 Å, Ni–V 2.1 per nm² at 3.12–3.23 Å", "structure": {"cell_A": [[8.672, 4.621, 0.0], [-3.469, 9.242, 0.0], [0.0, 0.0, 44.8]], "symbols": "O V O O Mg O O V O O V O O Mg O O V O O V O O Mg O O V O O V O O Mg O O V O O V O O Mg O O V O O V O O Mg O O V O O V O O Mg O O V O O V O O Mg O O V O O V O O Mg O O V O O V O O Mg O O V O O V O O Mg O O V O O V O O Mg O O V O O V O O Mg O O V O O V O O Mg O O V O O V O O Mg O O V O O V O O Mg O O V O O V O O Mg O O V O O V O O Mg O O V O Si Ni Si Si Ni Si Si Ni Si Si Ni Si Si Ni Si Si Ni Si Si Ni Si Si Ni Si Si Ni Si Si Ni Si Si Ni Si Si Ni Si Si Ni Si Si Ni Si Si Ni Si Si Ni Si Si Ni Si Si Ni Si Si Ni Si Si Ni Si Si Ni Si Si Ni Si Si Ni Si Si Ni Si Si Ni Si Si Ni Si Si Ni Si Si Ni Si Si Ni Si Si Ni Si Si Ni Si Si Ni Si", "substrate_atoms": 162, "positions_from_the_learned_potential_A": [[0.0, 5.67, 7.15], [1.74, 5.91, 7.8], [1.74, 7.46, 8.27], [1.74, 4.99, 9.2], [1.73, 8.56, 9.96], [0.0, 7.42, 10.66], [0.0, 4.98, 11.7], [0.0, 6.6, 12.11], [1.73, 6.85, 12.65], [-0.0, 8.28, 13.4], [1.73, 8.55, 13.94], [-0.0, 5.56, 14.33], [1.73, 7.72, 15.39], [0.0, 6.58, 16.07], [1.73, 5.45, 16.74], [0.0, 7.61, 17.8], [0.0, 9.24, 18.2], [0.0, 4.88, 18.73], [1.73, 6.32, 19.48], [0.01, 6.55, 20.02], [0.01, 8.16, 20.45], [0.01, 5.7, 21.48], [6.89, 9.33, 22.07], [1.84, 8.29, 22.95], [1.93, 5.85, 23.89], [1.9, 7.41, 24.34], [0.13, 7.57, 25.01], [1.74, 10.29, 7.15], [3.47, 10.53, 7.8], [3.47, 12.08, 8.27], [3.47, 9.61, 9.2], [6.93, 3.94, 9.96], [5.2, 2.8, 10.66], [1.74, 9.6, 11.7], [1.74, 11.22, 12.11], [3.47, 11.47, 12.65], [5.2, 3.66, 13.4], [6.94, 3.93, 13.94], [1.73, 10.18, 14.33], [3.47, 12.34, 15.39], [1.73, 11.2, 16.07], [3.47, 10.07, 16.74], [5.2, 2.99, 17.8], [5.2, 4.62, 18.2], [1.73, 9.5, 18.73], [3.47, 10.94, 19.48], [1.73, 11.21, 19.97], [5.19, 3.58, 20.4], [1.74, 10.4, 21.45], [0.01, 9.35, 22.04], [3.34, 12.79, 23.02], [3.59, 10.31, 23.84], [3.46, 11.84, 24.36], [1.71, 11.77, 25.13], [1.74, 1.05, 7.15], [0.0, 10.53, 7.8], [3.47, 2.84, 8.27], [0.0, 9.61, 9.2], [3.47, 3.94, 9.96], [1.74, 2.8, 10.66], [-1.73, 9.6, 11.7], [1.74, 1.97, 12.11], [3.47, 2.22, 12.65], [1.73, 3.66, 13.4], [3.47, 3.93, 13.94], [1.73, 0.94, 14.33], [3.47, 3.1, 15.39], [1.73, 1.96, 16.07], [0.0, 10.07, 16.74], [1.73, 2.99, 17.8], [1.73, 4.62, 18.2], [-1.73, 9.5, 18.73], [-0.0, 10.94, 19.48], [1.73, 1.97, 20.0], [1.74, 3.57, 20.46], [1.74, 1.13, 21.46], [0.01, 0.11, 22.07], [3.25, 3.5, 23.22], [0.02, 10.19, 23.87], [3.35, 2.45, 24.49], [1.59, 2.21, 25.21], [3.47, 5.67, 7.15], [5.21, 5.91, 7.8], [5.21, 7.46, 8.27], [5.21, 4.99, 9.2], [5.2, 8.56, 9.96], [3.47, 7.42, 10.66], [3.47, 4.98, 11.7], [3.47, 6.6, 12.11], [5.2, 6.85, 12.65], [3.47, 8.28, 13.4], [5.2, 8.55, 13.94], [3.47, 5.56, 14.33], [5.2, 7.72, 15.39], [3.47, 6.58, 16.07], [5.2, 5.45, 16.74], [3.47, 7.61, 17.8], [3.47, 9.24, 18.2], [3.47, 4.88, 18.73], [5.2, 6.32, 19.48], [3.46, 6.56, 20.0], [3.44, 8.18, 20.4], [3.46, 5.69, 21.44], [1.74, 4.65, 22.19], [5.13, 8.12, 22.63], [5.04, 5.62, 23.76], [5.17, 7.23, 24.03], [3.7, 7.8, 25.05], [5.2, 10.29, 7.15], [-1.73, 5.91, 7.8], [-1.73, 7.46, 8.27], [-1.73, 4.99, 9.2], [-1.74, 8.56, 9.96], [5.2, 12.05, 10.66], [5.2, 9.6, 11.7], [5.2, 11.22, 12.11], [-1.73, 6.85, 12.65], [5.2, 12.91, 13.4], [-1.73, 8.55, 13.94], [5.2, 10.18, 14.33], [-1.73, 7.72, 15.39], [5.2, 11.2, 16.07], [-1.73, 5.45, 16.74], [5.2, 12.23, 17.8], [5.2, 13.86, 18.2], [5.2, 9.5, 18.73], [-1.73, 6.32, 19.48], [5.21, 11.23, 19.97], [5.2, 12.84, 20.42], [5.22, 10.42, 21.45], [3.49, 9.35, 22.02], [-1.75, 8.23, 22.96], [-1.64, 5.72, 23.84], [-1.65, 7.29, 24.3], [5.26, 12.04, 25.04], [6.94, 5.67, 7.15], [0.0, 1.29, 7.8], [0.0, 2.84, 8.27], [0.0, 0.37, 9.2], [-0.0, 3.94, 9.96], [6.94, 7.42, 10.66], [6.94, 4.98, 11.7], [6.94, 6.6, 12.11], [0.0, 2.22, 12.65], [6.94, 8.28, 13.4], [0.0, 3.93, 13.94], [6.94, 5.56, 14.33], [0.0, 3.1, 15.39], [6.94, 6.58, 16.07], [0.0, 0.83, 16.74], [6.94, 7.61, 17.8], [6.94, 9.24, 18.2], [6.94, 4.88, 18.73], [-0.0, 1.7, 19.48], [6.93, 6.59, 19.98], [6.97, 8.19, 20.43], [6.94, 5.73, 21.44], [5.23, 4.68, 22.03], [0.22, 3.55, 23.17], [-0.27, 1.0, 23.85], [-0.17, 2.53, 24.42], [6.72, 7.56, 24.69], [0.15, 9.83, 37.65], [3.24, 2.7, 36.86], [1.57, 1.35, 36.11], [3.25, 2.7, 34.57], [1.58, 1.35, 33.74], [0.12, 9.82, 32.95], [1.57, 1.35, 31.42], [0.11, 9.81, 30.64], [3.23, 2.7, 29.85], [0.09, 9.82, 28.26], [3.25, 2.71, 27.6], [1.55, 1.46, 26.75], [2.53, 6.94, 37.65], [2.16, 9.06, 36.86], [0.49, 7.71, 36.11], [2.16, 9.05, 34.57], [0.49, 7.7, 33.74], [2.51, 6.94, 32.95], [0.48, 7.7, 31.41], [2.51, 6.95, 30.64], [2.12, 9.05, 29.78], [2.53, 6.93, 28.27], [2.08, 9.05, 27.48], [0.38, 7.71, 26.71], [8.6, 4.63, 37.65], [-0.44, 2.12, 36.86], [6.56, 5.4, 36.11], [-0.44, 2.12, 34.57], [6.56, 5.39, 33.74], [8.58, 4.62, 32.95], [6.57, 5.4, 31.42], [8.58, 4.62, 30.64], [-0.46, 2.13, 29.83], [8.54, 4.64, 28.28], [-0.45, 2.12, 27.56], [6.55, 5.37, 26.72], [-1.15, 6.36, 37.65], [-1.53, 8.48, 36.86], [5.47, 11.75, 36.11], [-1.52, 8.48, 34.57], [5.48, 11.75, 33.74], [-1.18, 6.36, 32.95], [5.47, 11.74, 31.41], [-1.2, 6.36, 30.62], [-1.56, 8.48, 29.78], [-1.19, 6.34, 28.23], [-1.6, 8.51, 27.48], [5.41, 11.78, 26.73], [1.23, 3.47, 37.65], [0.86, 5.59, 36.86], [-0.81, 4.24, 36.11], [0.86, 5.59, 34.57], [-0.81, 4.24, 33.74], [1.21, 3.47, 32.95], [-0.81, 4.25, 31.41], [1.21, 3.48, 30.64], [0.83, 5.6, 29.83], [1.21, 3.51, 28.27], [0.85, 5.62, 27.56], [-0.8, 4.24, 26.65], [3.83, 10.41, 37.65], [3.46, 12.52, 36.86], [1.79, 11.17, 36.11], [3.46, 12.52, 34.57], [1.79, 11.17, 33.74], [3.81, 10.4, 32.95], [1.79, 11.16, 31.42], [3.79, 10.39, 30.63], [3.44, 12.5, 29.83], [3.79, 10.37, 28.25], [3.44, 12.49, 27.57], [1.75, 11.23, 26.77], [6.22, 7.52, 37.65], [5.84, 9.63, 36.86], [4.17, 8.29, 36.11], [5.85, 9.63, 34.57], [4.18, 8.28, 33.74], [6.19, 7.51, 32.95], [4.19, 8.28, 31.42], [6.2, 7.53, 30.63], [5.81, 9.63, 29.77], [6.22, 7.53, 28.24], [5.79, 9.63, 27.47], [4.07, 8.25, 26.68], [4.92, 4.05, 37.65], [4.54, 6.17, 36.86], [2.87, 4.82, 36.11], [4.55, 6.17, 34.57], [2.88, 4.82, 33.74], [4.89, 4.05, 32.95], [2.88, 4.83, 31.42], [4.9, 4.05, 30.65], [4.53, 6.18, 29.85], [4.9, 4.09, 28.3], [4.55, 6.18, 27.59], [2.89, 4.82, 26.7]], "relaxed_positions_A": [[0.0, 5.67, 7.15], [1.74, 5.91, 7.8], [1.74, 7.46, 8.27], [1.74, 4.99, 9.2], [1.73, 8.56, 9.96], [0.0, 7.42, 10.66], [0.0, 4.98, 11.7], [0.0, 6.6, 12.11], [1.73, 6.85, 12.65], [0.0, 8.28, 13.4], [1.73, 8.55, 13.94], [0.0, 5.56, 14.33], [1.73, 7.72, 15.39], [0.0, 6.58, 16.07], [1.73, 5.45, 16.74], [0.0, 7.61, 17.8], [0.0, 9.24, 18.2], [0.0, 4.88, 18.73], [1.73, 6.32, 19.48], [0.01, 6.56, 20.03], [0.01, 8.18, 20.43], [0.02, 5.71, 21.48], [6.9, 9.27, 22.09], [1.8, 8.22, 22.88], [1.95, 5.72, 23.91], [1.9, 7.31, 24.28], [0.14, 7.51, 25.01], [1.74, 10.29, 7.15], [3.47, 10.53, 7.8], [3.47, 12.08, 8.27], [3.47, 9.61, 9.2], [6.93, 3.94, 9.96], [5.2, 2.8, 10.66], [1.74, 9.6, 11.7], [1.74, 11.22, 12.11], [3.47, 11.47, 12.65], [5.2, 3.66, 13.4], [6.94, 3.93, 13.94], [1.73, 10.18, 14.33], [3.47, 12.34, 15.39], [1.73, 11.2, 16.07], [3.47, 10.07, 16.74], [5.2, 2.99, 17.8], [5.2, 4.62, 18.2], [1.73, 9.5, 18.73], [3.47, 10.94, 19.48], [1.73, 11.21, 20.0], [5.19, 3.59, 20.41], [1.73, 10.4, 21.46], [0.02, 9.28, 22.1], [3.43, 12.74, 22.96], [3.61, 10.23, 23.85], [3.53, 11.78, 24.31], [1.77, 11.78, 25.08], [1.74, 1.05, 7.15], [0.0, 10.53, 7.8], [3.47, 2.84, 8.27], [0.0, 9.61, 9.2], [3.47, 3.94, 9.96], [1.74, 2.8, 10.66], [-1.73, 9.6, 11.7], [1.74, 1.97, 12.11], [3.47, 2.22, 12.65], [1.73, 3.66, 13.4], [3.47, 3.93, 13.94], [1.73, 0.94, 14.33], [3.47, 3.1, 15.39], [1.73, 1.96, 16.07], [0.0, 10.07, 16.74], [1.73, 2.99, 17.8], [1.73, 4.62, 18.2], [-1.73, 9.5, 18.73], [0.0, 10.94, 19.48], [1.73, 1.97, 20.02], [1.75, 3.58, 20.45], [1.74, 1.13, 21.47], [0.01, 0.02, 22.11], [3.43, 3.48, 23.16], [0.02, 10.14, 23.91], [3.4, 2.43, 24.46], [1.6, 2.29, 25.16], [3.47, 5.67, 7.15], [5.21, 5.91, 7.8], [5.21, 7.46, 8.27], [5.21, 4.99, 9.2], [5.2, 8.56, 9.96], [3.47, 7.42, 10.66], [3.47, 4.98, 11.7], [3.47, 6.6, 12.11], [5.2, 6.85, 12.65], [3.47, 8.28, 13.4], [5.2, 8.55, 13.94], [3.47, 5.56, 14.33], [5.2, 7.72, 15.39], [3.47, 6.58, 16.07], [5.2, 5.45, 16.74], [3.47, 7.61, 17.8], [3.47, 9.24, 18.2], [3.47, 4.88, 18.73], [5.2, 6.32, 19.48], [3.47, 6.56, 20.02], [3.45, 8.19, 20.39], [3.47, 5.7, 21.46], [1.78, 4.59, 22.21], [5.14, 8.12, 22.68], [5.15, 5.63, 23.84], [5.21, 7.24, 24.1], [3.63, 7.75, 25.05], [5.2, 10.29, 7.15], [-1.73, 5.91, 7.8], [-1.73, 7.46, 8.27], [-1.73, 4.99, 9.2], [-1.74, 8.56, 9.96], [5.2, 12.05, 10.66], [5.2, 9.6, 11.7], [5.2, 11.22, 12.11], [-1.73, 6.85, 12.65], [5.2, 12.91, 13.4], [-1.73, 8.55, 13.94], [5.2, 10.18, 14.33], [-1.73, 7.72, 15.39], [5.2, 11.2, 16.07], [-1.73, 5.45, 16.74], [5.2, 12.23, 17.8], [5.2, 13.86, 18.2], [5.2, 9.5, 18.73], [-1.73, 6.32, 19.48], [5.21, 11.23, 19.99], [5.2, 12.85, 20.4], [5.21, 10.42, 21.46], [3.48, 9.29, 22.06], [-1.72, 8.2, 22.9], [-1.59, 5.65, 23.82], [-1.6, 7.22, 24.24], [5.32, 12.0, 25.01], [6.94, 5.67, 7.15], [0.0, 1.29, 7.8], [0.0, 2.84, 8.27], [0.0, 0.37, 9.2], [-0.0, 3.94, 9.96], [6.94, 7.42, 10.66], [6.94, 4.98, 11.7], [6.94, 6.6, 12.11], [0.0, 2.22, 12.65], [6.94, 8.28, 13.4], [0.0, 3.93, 13.94], [6.94, 5.56, 14.33], [0.0, 3.1, 15.39], [6.94, 6.58, 16.07], [0.0, 0.83, 16.74], [6.94, 7.61, 17.8], [6.94, 9.24, 18.2], [6.94, 4.88, 18.73], [0.0, 1.7, 19.48], [6.93, 6.57, 20.01], [6.96, 8.19, 20.42], [6.93, 5.72, 21.45], [5.19, 4.58, 22.15], [0.22, 3.49, 23.06], [-0.27, 0.95, 23.86], [-0.16, 2.5, 24.36], [6.8, 7.61, 24.71], [0.12, 9.89, 37.69], [3.22, 2.76, 36.9], [1.55, 1.41, 36.15], [3.23, 2.76, 34.61], [1.55, 1.41, 33.78], [0.1, 9.88, 32.99], [1.54, 1.41, 31.46], [0.08, 9.88, 30.68], [3.21, 2.75, 29.84], [0.06, 9.89, 28.29], [3.22, 2.77, 27.56], [1.52, 1.51, 26.7], [2.51, 7.0, 37.69], [2.14, 9.12, 36.9], [0.47, 7.77, 36.15], [2.14, 9.11, 34.61], [0.47, 7.76, 33.78], [2.49, 6.99, 32.99], [0.45, 7.76, 31.45], [2.48, 7.0, 30.67], [2.09, 9.12, 29.8], [2.47, 7.01, 28.29], [2.04, 9.13, 27.52], [0.36, 7.79, 26.71], [8.58, 4.69, 37.69], [-0.46, 2.18, 36.9], [6.54, 5.46, 36.15], [-0.46, 2.18, 34.61], [6.54, 5.45, 33.78], [8.56, 4.68, 32.99], [6.53, 5.46, 31.46], [8.54, 4.69, 30.68], [-0.49, 2.18, 29.83], [8.53, 4.69, 28.3], [-0.49, 2.18, 27.55], [6.49, 5.44, 26.81], [-1.18, 6.42, 37.69], [-1.55, 8.54, 36.9], [5.45, 11.81, 36.15], [-1.54, 8.53, 34.61], [5.46, 11.81, 33.78], [-1.2, 6.42, 32.99], [5.44, 11.8, 31.46], [-1.23, 6.42, 30.65], [-1.59, 8.55, 29.8], [-1.25, 6.43, 28.24], [-1.62, 8.59, 27.51], [5.39, 11.84, 26.72], [1.21, 3.53, 37.69], [0.84, 5.65, 36.9], [-0.84, 4.3, 36.15], [0.84, 5.65, 34.61], [-0.83, 4.3, 33.78], [1.18, 3.53, 32.99], [-0.84, 4.31, 31.45], [1.19, 3.53, 30.66], [0.8, 5.66, 29.85], [1.18, 3.55, 28.28], [0.78, 5.67, 27.6], [-0.88, 4.33, 26.75], [3.81, 10.46, 37.69], [3.44, 12.58, 36.9], [1.77, 11.23, 36.15], [3.44, 12.58, 34.61], [1.77, 11.23, 33.78], [3.79, 10.46, 32.99], [1.76, 11.22, 31.46], [3.77, 10.45, 30.67], [3.42, 12.57, 29.84], [3.75, 10.44, 28.28], [3.41, 12.57, 27.58], [1.74, 11.28, 26.73], [6.19, 7.58, 37.69], [5.82, 9.69, 36.9], [4.15, 8.34, 36.15], [5.83, 9.69, 34.61], [4.16, 8.34, 33.78], [6.17, 7.57, 32.99], [4.15, 8.35, 31.46], [6.18, 7.58, 30.67], [5.77, 9.69, 29.79], [6.17, 7.59, 28.28], [5.73, 9.68, 27.49], [3.99, 8.32, 26.67], [4.89, 4.11, 37.69], [4.52, 6.23, 36.9], [2.85, 4.88, 36.15], [4.53, 6.22, 34.61], [2.86, 4.88, 33.78], [4.87, 4.11, 32.99], [2.85, 4.88, 31.45], [4.87, 4.1, 30.68], [4.5, 6.23, 29.86], [4.87, 4.12, 28.32], [4.5, 6.24, 27.62], [2.82, 4.91, 26.79]], "largest_force_eV_per_A": 0.044}, "notes_on_the_results": {"warnings": ["The Fermi level has reached r²SCAN's own conduction band, whose carriers hold it back, so the barriers are less sure. The edges are read just behind the relaxed atoms."]}, "run_times": ["structure search with the learned potential PET-MAD and D3 (258 atoms): 690 s on 16 vCPUs (AMD EPYC).", "r²SCAN+rVV10 potentials and edges of a bulk crystal in our DFT code (9 atoms): 6 s on 16 vCPUs (AMD EPYC).", "HSE06 band edges of a bulk crystal in our DFT code (9 atoms): 11 s on 16 vCPUs (Intel Xeon).", "r²SCAN+rVV10 relaxation of a slab in our DFT code, 3 runs (96 to 258 atoms): 50 to 2,445 s each on 16 vCPUs (AMD EPYC, Intel Xeon).", "r²SCAN+rVV10 single point of a slab in our DFT code (258 atoms): 575 s on 60 vCPUs (Intel Xeon).", "r²SCAN+rVV10 single point of a slab in our DFT code, 2 runs (96 to 162 atoms): 38 to 240 s each on 16 vCPUs (AMD EPYC)."]}